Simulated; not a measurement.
{"formula": "ZnNi2Se3", "space_group": "P-3m1", "property": "magnetic ground state among collinear orders", "method": {"name": "r²SCAN", "program": "dft", "known_error": "On metals of V to Ni other than oxides and halides in our tests, it told rightly whether a magnet has a net moment or is an antiferromagnet in 82 of 96, made strong magnets' net moments 14% too large on average, and gave moments to 13 of 22 that have no magnetic order. Its competing phases and elements may have used any of our builds. Put on one zero, their energies agreed within 0.13 meV per atom in nine of ten, but about one magnetic run in fifty ended in another state."}, "values": {"magnetic_order": "none", "kind_of_order_is_decided_in_this_method": true, "net_moment_μB_per_formula_unit": 0.0}, "structure": {"cell": {"a": 6.998, "c": 4.944}, "sites": [["Zn", "2d", "1/3", "2/3", 0.3425], ["Ni", "1a", 0, 0, 0], ["Ni", "3e", 0.5, 0, 0], ["Se", "6i", 0.1746, 0.8254, 0.7578]], "relaxed_in": "r²SCAN", "starting_structure": "a guess, made by putting other elements into a structure that a learned potential had relaxed, and scaling its cell"}, "ground_state": {"method": "r²SCAN", "program": "dft", "energy_above_hull_meV_per_atom": 194}, "notes_on_the_results": {"notes": ["No lower state came from starting with parallel or opposed spins."]}}